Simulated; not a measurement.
{"formula": "Rb3ScSi2O7", "space_group": "P6_3/mmc", "property": "orbital make-up of the electronic states", "method": {"name": "r²SCAN, with Löwdin's projections of the states", "program": "our DFT code", "known_error": "In our tests on 61 crystals, our DFT code and VASP agreed within 0.05 eV on a centre and 1 point on a share nine times in ten, but another choice of orbitals often changes a share by 10 to 60% of itself, and typically moves a centre by 0.1 eV, or by 0.3 for an early metal's d and 0.7 for a metal's p."}, "notes": ["Our DFT code projects the states on free atoms' orbitals, made orthogonal by Löwdin's method, and our own script averages over energy, so counts and shares are approximate.", "A shell's centre is the mean energy of the middle 80% of its filled states, over all its element's atoms, and its marks are the means around their 10% and 90% points. Its count includes its share of the bonds, so a formally empty shell has one too.", "What a shell has below the lowest energy that is counted, as in the 2s bands of N, O and F, is left out, so its count can be short.", "Energies are from the valence-band top, and states are counted down to −12 eV, or −17 for Rb 4p. A shell may have gaps between its marks, so its centre is a mean and needn't be a level. Weight in a distant band can pull a mark far out, and the centre too.", "The shares of the highest filled and the lowest empty state are means over any states that are degenerate with them. Those within 0.3 eV can differ, since a flatter band nearby can outweigh that state.", "The d shell of Sc is wide enough to take in part of the neighbours' states, so its weight in the filled states can be too high.", "These states are calculated without spin–orbit coupling, which would split Rb 4p.", "The remaining notes are on the crystal's structure and ground state.", "The gap in r²SCAN is typically 20 to 30% too narrow, by our tests."], "caution": "Some of these results are doubtful; see the notes after them.", "structure": {"cell": {"a": 5.716, "c": 13.696}, "sites": [["Rb", "2b", 0, 0, 0.25], ["Rb", "4f", "1/3", "2/3", 0.6042], ["Sc", "2a", 0, 0, 0], ["Si", "4f", "1/3", "2/3", 0.1273], ["O", "2c", "1/3", "2/3", 0.25], ["O", "12k", 0.1772, 0.3544, 0.0903]], "relaxed_in": "r²SCAN", "starting_structure": "a guess, made by putting other elements into another crystal's structure, and relaxing or resizing it with learned potentials"}, "values": {"filled_shells": {"Rb 4p": {"electrons_per_atom": 5.9, "centre_eV": -9.07, "lower_mark_eV": -9.4, "upper_mark_eV": -8.5}, "Sc 3d": {"electrons_per_atom": 1.2, "centre_eV": -2.82, "lower_mark_eV": -5.5, "upper_mark_eV": -1.1}, "Si 3p": {"electrons_per_atom": 0.9, "centre_eV": -4.01, "lower_mark_eV": -7.7, "upper_mark_eV": -1.7}, "O 2p": {"electrons_per_atom": 5.2, "centre_eV": -2.21, "lower_mark_eV": -5.2, "upper_mark_eV": -0.5}}, "shares_within_0.3_eV_of_the_valence_band_top_percent": {"O 2p": 98, "the rest": 2}, "shares_within_0.3_eV_of_the_conduction_band_bottom_percent": {"Sc 3d": 28, "Si 3p": 5, "O 2p": 2, "the rest": 66}, "shares_of_the_highest_filled_state_percent": {"O 2p": 99, "the rest": 1}, "shares_of_the_lowest_empty_state_percent": {"Sc 3d": 17, "Si 3p": 4, "the rest": 79}}, "ground_state": {"method": "r²SCAN", "program": "our DFT code", "energy_above_hull_meV_per_atom": 0, "magnetic_order": "none"}, "notes_on_the_results": {"notes": ["The highest energy at which Rb 4p holds most of the states is −8.71 eV, and the next band begins 0.85 eV above that.", "The rest of the states lies in shells that aren't named, such as most elements' outer s, or in no orbital, as between the atoms. At the conduction-band bottom it is so large that the named shells are a poor description. Most metals' empty p shells aren't projected on, so their neighbours' counts and shares take in part of that weight."]}, "run_times": {"this_property": ["Our DFT code, r²SCAN single point with density of states (26 atoms, 75 k-points, 484-point k-mesh for the density of states): 23 s on 16 vCPUs (Intel Xeon)."]}}